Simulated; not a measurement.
{"series": "Nb clusters on bare TiN(111), ending in Ti", "what_changes": "the number of atoms", "about": "These values are gathered from the members' own records, and the series may have further members that aren't given here. A pair of members is compared in the methods that have both. The methods disagree on it if two put it in opposite orders, each by more than any stated margin, and it's otherwise too close to tell if one is within that margin. Signs are counted likewise. A percentage is null where the mean size is within the margin. Agreement between methods doesn't show that they're right.", "quantities": [{"quantity": "binding of the last atom, against a lone adatom, in eV", "methods_and_checks": ["Slab DFT in our DFT code, on the lowest flat and heaped clusters that a search with learned potentials and DFT found. Each semilocal method relaxed those, and any hybrid's or VASP's values are single points. A positive binding is a gain. One that breaks or much stretches a bond of the slab counts as reacted, and is used only where no other was found, or where most clusters react. A cluster is heaped if an atom sits on top of others, or stands over 1.2 Å above one and clearly further from the slab, so an upright one counts. Any other is called flat, and can be tilted, puckered or even three-dimensional. Either may be a saddle. This method missed our own marks against measurements. In r²SCAN+rVV10, dimers' binding on metals had a median error of 47% (0.09 eV; always guessing the measured median gives 34%), too strong in 6 of 14, with the right sign in 10 of 11 changes over 0.1 eV. Lone atoms' binding, nearly all on metals, had a median error of 26% (0.53 eV; always guessing the measured median gives 15%), too strong in 21 of 26, with the right sign in 48 of 62 changes over 0.1 eV. Whether the flat cluster of six is the lower gave the observed wetting in 50 of 59 pairs, and wrongly said 'wets' in 9 and 'does not wet' in 0, while guessing that metals alone are wetted gets 50. No nitride, silica or passivated face was among these. The search can miss a form's lowest cluster, and the slab, its mesh or a sheet's cell can be too small. A search of twice the effort from another seed, on 25 random pairs whose surface mostly stays intact, ended over 0.1 eV lower for 8 of 129 structures and as much higher for 1 (by at most 1.2 eV, or 11% of that one's binding against free atoms). It found 6 forms that the first hadn't, and missed 3. With a denser mesh (and a metal one layer thicker) or a wider sheet, the binding per atom of 12 clusters of four against free atoms moved by at most 0.09 eV (2%). Heaped less flat moved by at most 0.11 eV (10% of its mean size), but for one case whose new search missed the lowest heap, by 2.0 eV."], "members": [{"member": "2 atoms", "note": "Its own record lists doubts.", "PBEsol": 1.59, "r²SCAN+rVV10": 0.75, "RPBE": 1.14}, {"member": "3 atoms", "note": "Its own record lists doubts.", "PBEsol": 0.98, "r²SCAN+rVV10": 0.57, "RPBE": 0.74}, {"member": "4 atoms", "note": "Its own record lists doubts.", "PBEsol": 1.49, "r²SCAN+rVV10": 0.97, "RPBE": 1.12}, {"member": "5 atoms", "note": "Its own record lists doubts.", "PBEsol": 1.16, "r²SCAN+rVV10": 0.77, "RPBE": 0.84}, {"member": "6 atoms", "note": "Its own record lists doubts.", "PBEsol": 1.39, "r²SCAN+rVV10": 1.01, "RPBE": 1.04}], "agreement": {"margin": 0.05, "all methods": {"on_each_member's_sign": {"agree": 5, "disagree": 0}, "on_each_pair's_order": {"agree": 6, "disagree": 2, "too_close_to_tell": 2}}, "r²SCAN+rVV10 against PBEsol": {"on_each_member's_sign": {"agree": 5, "disagree": 0}, "on_each_pair's_order": {"agree": 6, "disagree": 2, "too_close_to_tell": 2}, "mean_difference": -0.508, "mean_absolute_difference_as_percent_of_the_mean_size": 38.4, "mean_absolute_difference_in_changes_between_members_as_percent_of_their_mean_size": 67.7}, "RPBE against PBEsol": {"on_each_member's_sign": {"agree": 5, "disagree": 0}, "on_each_pair's_order": {"agree": 9, "disagree": 0, "too_close_to_tell": 1}, "mean_difference": -0.346, "mean_absolute_difference_as_percent_of_the_mean_size": 26.2, "mean_absolute_difference_in_changes_between_members_as_percent_of_their_mean_size": 30.3}}}, {"quantity": "energy per atom over the bulk metal, in eV", "methods_and_checks": ["Slab DFT in our DFT code, on the lowest flat and heaped clusters that a search with learned potentials and DFT found. Each semilocal method relaxed those, and any hybrid's or VASP's values are single points. A positive binding is a gain. One that breaks or much stretches a bond of the slab counts as reacted, and is used only where no other was found, or where most clusters react. A cluster is heaped if an atom sits on top of others, or stands over 1.2 Å above one and clearly further from the slab, so an upright one counts. Any other is called flat, and can be tilted, puckered or even three-dimensional. Either may be a saddle. This method missed our own marks against measurements. In r²SCAN+rVV10, dimers' binding on metals had a median error of 47% (0.09 eV; always guessing the measured median gives 34%), too strong in 6 of 14, with the right sign in 10 of 11 changes over 0.1 eV. Lone atoms' binding, nearly all on metals, had a median error of 26% (0.53 eV; always guessing the measured median gives 15%), too strong in 21 of 26, with the right sign in 48 of 62 changes over 0.1 eV. Whether the flat cluster of six is the lower gave the observed wetting in 50 of 59 pairs, and wrongly said 'wets' in 9 and 'does not wet' in 0, while guessing that metals alone are wetted gets 50. No nitride, silica or passivated face was among these. The search can miss a form's lowest cluster, and the slab, its mesh or a sheet's cell can be too small. A search of twice the effort from another seed, on 25 random pairs whose surface mostly stays intact, ended over 0.1 eV lower for 8 of 129 structures and as much higher for 1 (by at most 1.2 eV, or 11% of that one's binding against free atoms). It found 6 forms that the first hadn't, and missed 3. With a denser mesh (and a metal one layer thicker) or a wider sheet, the binding per atom of 12 clusters of four against free atoms moved by at most 0.09 eV (2%). Heaped less flat moved by at most 0.11 eV (10% of its mean size), but for one case whose new search missed the lowest heap, by 2.0 eV."], "members": [{"member": "2 atoms", "note": "Its own record lists doubts.", "PBEsol": 1.0, "r²SCAN+rVV10": 0.99, "RPBE": 0.8}, {"member": "3 atoms", "note": "Its own record lists doubts.", "PBEsol": 0.94, "r²SCAN+rVV10": 0.92, "RPBE": 0.75}, {"member": "4 atoms", "note": "Its own record lists doubts.", "PBEsol": 0.78, "r²SCAN+rVV10": 0.79, "RPBE": 0.62}, {"member": "5 atoms", "note": "Its own record lists doubts.", "PBEsol": 0.75, "r²SCAN+rVV10": 0.75, "RPBE": 0.61}, {"member": "6 atoms", "note": "Its own record lists doubts.", "PBEsol": 0.69, "r²SCAN+rVV10": 0.68, "RPBE": 0.56}], "agreement": {"margin": 0.04, "all methods": {"on_each_member's_sign": {"agree": 5, "disagree": 0}, "on_each_pair's_order": {"agree": 9, "disagree": 0, "too_close_to_tell": 1}}, "r²SCAN+rVV10 against PBEsol": {"on_each_member's_sign": {"agree": 5, "disagree": 0}, "on_each_pair's_order": {"agree": 9, "disagree": 0, "too_close_to_tell": 1}, "mean_difference": -0.006, "mean_absolute_difference_as_percent_of_the_mean_size": 1.2, "mean_absolute_difference_in_changes_between_members_as_percent_of_their_mean_size": 8.6}, "RPBE against PBEsol": {"on_each_member's_sign": {"agree": 5, "disagree": 0}, "on_each_pair's_order": {"agree": 9, "disagree": 0, "too_close_to_tell": 1}, "mean_difference": -0.164, "mean_absolute_difference_as_percent_of_the_mean_size": 19.7, "mean_absolute_difference_in_changes_between_members_as_percent_of_their_mean_size": 23.5}}}, {"quantity": "heaped less flat, for the whole cluster (positive if flat is lower), in eV", "methods_and_checks": ["Slab DFT in our DFT code, on the lowest flat and heaped clusters that a search with learned potentials and DFT found. Each semilocal method relaxed those, and any hybrid's or VASP's values are single points. A positive binding is a gain. One that breaks or much stretches a bond of the slab counts as reacted, and is used only where no other was found, or where most clusters react. A cluster is heaped if an atom sits on top of others, or stands over 1.2 Å above one and clearly further from the slab, so an upright one counts. Any other is called flat, and can be tilted, puckered or even three-dimensional. Either may be a saddle. This method missed our own marks against measurements. In r²SCAN+rVV10, dimers' binding on metals had a median error of 47% (0.09 eV; always guessing the measured median gives 34%), too strong in 6 of 14, with the right sign in 10 of 11 changes over 0.1 eV. Lone atoms' binding, nearly all on metals, had a median error of 26% (0.53 eV; always guessing the measured median gives 15%), too strong in 21 of 26, with the right sign in 48 of 62 changes over 0.1 eV. Whether the flat cluster of six is the lower gave the observed wetting in 50 of 59 pairs, and wrongly said 'wets' in 9 and 'does not wet' in 0, while guessing that metals alone are wetted gets 50. No nitride, silica or passivated face was among these. The search can miss a form's lowest cluster, and the slab, its mesh or a sheet's cell can be too small. A search of twice the effort from another seed, on 25 random pairs whose surface mostly stays intact, ended over 0.1 eV lower for 8 of 129 structures and as much higher for 1 (by at most 1.2 eV, or 11% of that one's binding against free atoms). It found 6 forms that the first hadn't, and missed 3. With a denser mesh (and a metal one layer thicker) or a wider sheet, the binding per atom of 12 clusters of four against free atoms moved by at most 0.09 eV (2%). Heaped less flat moved by at most 0.11 eV (10% of its mean size), but for one case whose new search missed the lowest heap, by 2.0 eV."], "members": [{"member": "4 atoms", "note": "Its own record lists doubts.", "PBEsol": 1.43, "r²SCAN+rVV10": 1.46, "RPBE": 1.36}, {"member": "5 atoms", "note": "Its own record lists doubts.", "PBEsol": 1.01, "r²SCAN+rVV10": 1.02, "RPBE": 0.86}, {"member": "6 atoms", "note": "Its own record lists doubts.", "PBEsol": 0.23, "r²SCAN+rVV10": 0.26, "RPBE": 0.14}], "agreement": {"margin": 0.05, "all methods": {"on_each_member's_sign": {"agree": 3, "disagree": 0}, "on_each_pair's_order": {"agree": 3, "disagree": 0}}, "r²SCAN+rVV10 against PBEsol": {"on_each_member's_sign": {"agree": 3, "disagree": 0}, "on_each_pair's_order": {"agree": 3, "disagree": 0}, "mean_difference": 0.0233, "mean_absolute_difference_as_percent_of_the_mean_size": 2.6, "mean_absolute_difference_in_changes_between_members_as_percent_of_their_mean_size": 1.7}, "RPBE against PBEsol": {"on_each_member's_sign": {"agree": 3, "disagree": 0}, "on_each_pair's_order": {"agree": 3, "disagree": 0}, "mean_difference": -0.103, "mean_absolute_difference_as_percent_of_the_mean_size": 11.6, "mean_absolute_difference_in_changes_between_members_as_percent_of_their_mean_size": 6.7}}}]}